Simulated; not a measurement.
{"reaction": "TiF4 + BBr3 → TiBrF3 + BBr2F", "what": "Exchange of ligands in the gas: F on Ti changes places with Br on the B of BBr3.", "about": "One reaction of two uncharged molecules in the gas. The first is a precursor for atomic layer or chemical vapour deposition, a fragment of one or the product of its earlier exchanges, and the other a co-reactant, etchant, by-product or radical that it may meet. Such reactions run where doses overlap, and are only analogues of those on a surface. The reaction was listed by rule, so the same pair may react faster in another way, and its molecules may never have been made. Each is taken as a monomer, though some, such as BH3 and many of Al's, dimerise. Formulas show which atoms are joined, and no multiple bonds.", "method": {"program": "PySCF 2.15.1, in Gaussian basis sets with density fitting. Elements beyond Kr have scalar-relativistic core potentials, and lighter ones no relativity.", "search": "The learned potential OrbMol-v2 searched each molecule's shapes, conformers and spins. It sought the path from random guesses with the bonds half made, and by drawing the free molecules together, and followed each saddle down on both sides. Isomers of one complex are taken to interconvert freely.", "structures": "The lowest few forms of each molecule and the lowest path's saddles were relaxed in ωB97X-D3(BJ), in def2-TZVP with def2-SVP on C and H. So were that path's intermediates, and the reactants' complex and the deepest one where the potential binds them by over 34 kJ/mol, in one whole spin. That functional also gave the harmonic vibrations (by finite differences), the dipoles, the Mayer bond orders and the Hirshfeld charges, whose free atoms are spherical, spin-restricted Hartree–Fock ones.", "energies": "Single points on those structures in def2-TZVPD, with no counterpoise correction. ωB97M-V is the main method, and each molecule has the spin that is lowest in it. Open shells are unrestricted, and so is a singlet saddle, pair's complex or molecule with a partly filled d shell, where ωB97X-D3(BJ) finds that lower. Those states were tested for stability only in that functional, from which the others start. The d⁰ molecules of Cr, Ru and Os were tested too, unless a doubt says otherwise, but are taken as open shells only where all four functionals prefer that by 8 kJ/mol or more, since exact exchange favours it. Other singlet molecules are restricted and untested. r²SCAN has no exact exchange, and usually puts barriers too low. Spin–orbit coupling is left out, but for the levels of free O, OH and halogen atoms, which are from separate first-order PBE0 runs in our DFT code.", "CCSD(T)": "On restricted Hartree–Fock orbitals with a frozen core, in def2-TZVPP, plus MP2's change on going to def2-QZVPP. It isn't extrapolated to a complete basis. Transition metals' outer s and p shells, and the d shells of Ga to Br and In to I, are correlated in these valence bases with no counterpoise correction, which overbinds their saddles and complexes (by up to 26 kJ/mol, or 39%, in a few tests in MP2).", "thermal_terms": "Ideal gases at 1 bar, of rigid rotors with unscaled harmonic vibrations, each in one conformer. The entropy of modes under about 100 cm⁻¹ is damped by Grimme's formula. All the methods share these terms.", "rates": "Transition-state theory from the free reactants over each saddle, with Eckart's tunnelling. That is in series with their meeting, as hard spheres 5 Å across, and with the products' parting, by detailed balance with such a meeting (or for a single product, with its falling apart at kT/h). They're forward rates, in the limit of high pressure, with any complex in a steady state. An error of 10 kJ/mol changes one eightfold at 300 °C. The shared entropies' error can be tenfold too, and isn't in the spread."}, "known_errors": ["Against measurements on small molecules, ωB97M-V missed three of our five marks. Its reaction enthalpies are off by 7 kJ/mol on average (8%) in 27 cases with no transition metal, which passed, and by 20 (24%) in 14 with one, which missed. Its 16 rates of abstraction are off threefold on average, which passed. Its 12 other rates are off twentyfold, and their changes between like cases by 106%, which missed. The worst are its only two of transition metals: Ti(NMe2)4 with NH3 is ten million times too slow, for no known reason, and Fe(CO)4 with H2, which changes spin, 20,000 times too fast. Its 20 activation energies are off by 7 kJ/mol (42%), which missed. In that order CCSD(T), which lacks that Ti case, is off by 6%, 16%, elevenfold, eightfold and 21%. Four more cases have no calculated rate. Nearly all the rates are of silanes and germanes, and none is of Mo, W, Ru, Rh or Ir, nor of an exchange between centres, a silylation, an addition to an oxo or a transfer of O.", "In 47 random cases with a rate, most of them small, a separate search from other random starts gave one over ten times higher in 1 (2%), by 300,000 times, and over ten times lower in 2.", "DFT refines only the potential's lowest saddle for a stage, unless that fails. "], "molecules": {"TiF4": {"spin": "singlet", "reacting_bonds": ["Ti–F 1.74 Å, order 0.98"], "dipole_D": 0.0, "symmetry_number": 12}, "BBr3": {"spin": "singlet", "reacting_bonds": ["B–Br 1.89 Å, order 1.38"], "charges_e": ["B +0.09"], "dipole_D": 0.0, "symmetry_number": 6}, "TiBrF3": {"spin": "singlet", "reacting_bonds": ["Ti–Br 2.32 Å, order 1.12"], "dipole_D": 0.23, "symmetry_number": 3}, "BBr2F": {"spin": "singlet", "reacting_bonds": ["B–F 1.31 Å, order 1.29"], "charges_e": ["B +0.20"], "dipole_D": 0.29, "symmetry_number": 2}}, "reaction_enthalpy_at_298_K_kJ_mol": {"ωB97M-V": -40.1, "PW6B95-D3(BJ)": -43.6, "PBE0-D3(BJ)": -38.9, "r²SCAN-D4": -43.1, "CCSD(T)": -41.8, "range": "4.7 kJ/mol, 11% of their mean size", "signs": "agree"}, "of_which_zero_point_kJ_mol": 2.1, "reaction_entropy_at_298_K_J_mol_K": 20.6, "ωB97M-V_reaction_free_energy_at_1_bar_kJ_mol": {"100 °C": -47.7, "200 °C": -49.7, "300 °C": -51.6, "400 °C": -53.5}, "paths": [{"whole_spin": "singlet", "tries": 240, "path": "The lowest found. A lower one may exist.", "stages": [{"saddle_between": "the reactants' complex and the products' complex, by descents in DFT", "imaginary_mode_cm-1": "226i", "enthalpy_over_the_free_reactants_at_298_K_kJ_mol": {"ωB97M-V": 14.6, "PW6B95-D3(BJ)": 18.3, "PBE0-D3(BJ)": 19.9, "r²SCAN-D4": 16.6, "CCSD(T)": 12.9, "range": "7.0 kJ/mol, 43% of their mean size", "signs": "agree"}, "of_which_zero_point_kJ_mol": 0.6, "entropy_at_298_K_J_mol_K": -143.8, "parting": ["Ti–F 1.84 Å, order 0.67", "B–Br 1.98 Å, order 1.06"], "forming": ["Ti–Br 2.87 Å, order 0.35", "B–F 1.96 Å, order 0.29"], "charge_on_the_first_reactants_atoms_e": -0.04, "structure_Å": "Ti 0.00 0.00 0.00; F 0.85 0.10 1.51; F 0.56 -1.51 -0.64; F 0.56 1.07 -1.38; F -1.70 -0.29 0.20; Br -0.73 2.71 0.56; B 0.32 2.99 -1.08; Br 2.14 3.53 -0.85; Br -0.64 3.47 -2.65"}]}], "rates": {"°C": [100, 200, 300, 400], "log10_rate_constant_cm3_per_molecule_and_s": {"ωB97M-V": [-16.1, -15.6, -15.2, -14.9], "PW6B95-D3(BJ)": [-16.6, -16.0, -15.5, -15.2], "PBE0-D3(BJ)": [-16.8, -16.2, -15.7, -15.4], "r²SCAN-D4": [-16.4, -15.8, -15.4, -15.1], "CCSD(T)": [-15.8, -15.4, -15.1, -14.8], "range": [1.0, 0.8, 0.6, 0.6]}, "ωB97M-V_log10_chance_per_collision": [-6.5, -6.0, -5.7, -5.5], "ωB97M-V_limited_at_300_°C_by": "a saddle", "ωB97M-V_tunnelling_factor_at_the_highest_saddle": [1.0, 1.0, 1.0, 1.0]}, "run_times": ["search over shapes, conformers and spins, with the learned potential OrbMol-v2, 4 runs (4 to 5 atoms): 14 to 20 s each on 4 vCPUs (AMD EPYC, Intel Xeon).", "ωB97X-D3(BJ) relaxations and vibrations, and single points in four functionals, in PySCF, 4 runs (4 to 5 atoms): 105 to 290 s each on 8 vCPUs (AMD EPYC).", "search for a reaction's path, with the learned potential OrbMol-v2, 2 runs (9 atoms): 240 to 348 s each on 16 vCPUs (AMD EPYC).", "ωB97X-D3(BJ) saddle search and vibrations, and single points in four functionals, in PySCF (9 atoms): 3,639 s on 16 vCPUs (AMD EPYC).", "CCSD(T) in a triple-zeta basis, and MP2 in that and a quadruple-zeta one, in PySCF (9 atoms): 4,797 s on 32 vCPUs (AMD EPYC).", "CCSD(T) in a triple-zeta basis, and MP2 in that and a quadruple-zeta one, in PySCF, 4 runs (4 to 5 atoms): 74 to 531 s each on 8 vCPUs (AMD EPYC)."]}